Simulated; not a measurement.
{"formula": "Na10SrSi12", "space_group": "I-43m", "property": "effective masses", "method": {"name": "r²SCAN without spin–orbit coupling or phonons, as the bare bands' conductivity masses, averaged over each edge's carriers at 300 K", "program": "The DFT code and BoltzTraP2 26.3.1", "known_error": "In our tests against HSE06 with spin–orbit coupling, r²SCAN's mean masses were 8% off for the electrons of 12 semiconductors and 13% off for the holes of nine, which were mostly too light."}, "notes": ["The distance to the next band is the least at one k-point, among the states within 0.1 eV of the edge.", "Coordinates of k are in the reciprocal axes of the conventional cell.", "The remaining notes are on the crystal's structure and ground state.", "The gap in r²SCAN is typically 20 to 30% too narrow, by our tests."], "structure": {"cell": {"a": 10.22}, "sites": [["Na", "8c", 0.2001, 0.2001, 0.2001], ["Na", "12d", 0.25, 0.5, 0], ["Sr", "2a", 0, 0, 0], ["Si", "24g", 0.0866, 0.0866, 0.7374]], "relaxed_in": "r²SCAN", "starting_structure": "a guess, made by putting other elements into another crystal's structure, and relaxing or resizing it with learned potentials"}, "values": {"electron_mass_mₑ": 0.63, "electron_density_of_states_mass_mₑ": 2.3, "effective_density_of_conduction_states_at_300_K_per_cm3": 8.6e+19, "conduction_bottom_at": "N", "distance_to_the_next_conduction_band_eV": 0.34, "hole_mass_mₑ": 1.9, "hole_density_of_states_mass_mₑ": 4.7, "effective_density_of_valence_states_at_300_K_per_cm3": 2.5e+20, "valence_top_at": "near k = (0.13, 0, 0)", "distance_to_the_next_valence_band_eV": 0.0}, "ground_state": {"method": "r²SCAN", "program": "dft", "energy_above_hull_meV_per_atom": 61, "magnetic_order": "none"}, "run_times": {"this_property": ["r²SCAN single point with band energies, 2 runs (23 atoms, 3×3×3 k-mesh): 13 s (bands at 1 k-point) and 31 s (bands at 10 k-points) on 4 vCPUs (Intel Xeon).", "r²SCAN single point with band energies, 5 runs (23 atoms, 3×3×3 k-mesh): from 26 s (bands at 160 k-points) to 2.0 min (bands at 320 k-points) on 16 vCPUs, summing to 4.5 min.", "BoltzTraP2, band interpolation and Boltzmann transport (23 atoms, 11 bands, 384 irreducible k-points): 10 s on 4 vCPUs (AMD EPYC).", "Together these used 76 vCPU-minutes."]}}